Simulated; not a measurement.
{"series": "Thermal ALD from Rh(EtCp)(chd) and O3 and then H2", "what_changes": "the film or its face", "about": "These values are gathered from the members' own records, and the series may have further members that aren't given here. A pair of members is compared in the methods that have both. The methods disagree on it if two put it in opposite orders, each by more than any stated margin, and it's otherwise too close to tell if one is within that margin. Signs are counted likewise. A percentage is null where the mean size is within the margin. Agreement between methods doesn't show that they're right.", "quantities": [{"quantity": "the lowest temperature at which the film grows, limited or not, in K", "methods_and_checks": ["Our own mean-field simulations of thermal ALD on one face of the film, every 25 °C from 50 to 650 °C, with rate constants from plane-wave DFT: rev-vdW-DF2's structures and vibrations, and each functional's single points. Doses are 10 Pa of the precursor for 2 s and 100 Pa of each co-reactant for 10 s. optB88-vdW is close kin to rev-vdW-DF2, and RPBE has no dispersion, which can give a molecule a false barrier to landing. The model has only the film's own surface and buries free carbon only where a quantity says so, so it can miss the decomposition that ends a real window. It assumes that by-products never return, so that an uphill cycle can run, that a dose of Si or B limits itself, and that just one layer of a compound film can react in a cycle, and mixes freely. It also assumes that H and a co-reactant's own species don't crowd the precursor's, though in DFT's layers they do. Many windows rest on that, so a note gives rev-vdW-DF2's value with shared crowding where it differs. Each cycle has its own list of steps, whose choice can change a carbon-bearing precursor's growth hundreds of times, and decide whether there is any. A full layer can jam, since a step's products need their whole size in it, which can give a false lack of growth. Growth can be very sensitive to those sizes: making one residue 7% smaller cut one cycle's a hundredfold, and giving fragments that differ only in H their own sizes, in place of one, moved some onsets by over 200 K, in several functionals alike. Growth counts as the film's where it's near its composition, the precursor doesn't go on depositing with its residues, and no one foreign solid stays favoured, with over one atom a nm² of its foreign elements on the face, through all the doses (in unlimited growth, the precursor's) of the last cycle, or of most of the last ones where they swing. One usually is after some dose, so a real film may be impure. Growth doesn't count as self-limited where a longer dose of the precursor, or of a co-reactant with Al or Zn, was found to raise the deposit steeply, to several layers. All four functionals put every checked deposition from a halide, a carbonyl or RuO4 too far uphill, by about half of its enthalpy's mean size, so a lack of growth, or etching, may be false even where they agree. This model missed our pass mark against published processes (70% of each outcome right, and temperatures within 50 K, better than guessing their median and 75% in order). So did an earlier version, whose cases guided its changes. It ran at its own doses, on flat faces, and is fitted to no case, but wasn't built blind to any. Growth counted, self-limited or not, at any temperature that the paper tried, unless one foreign solid stayed favoured. The figures are rev-vdW-DF2's. Its new cases are too few for a pass. Of 6 processes that grew the metal, it grew it in 3, but all of those are just old cases with one more dose. In 6 that grew an oxide or a nitride, it grew no metal, but nothing else either. For 7 precursors, its temperatures of decomposition were a mean 219 K from the published ones (42% of the absolute temperature; +162 K with its sign), or 120 K (23%; +40 K) if their carbon can become graphite, against 85 K for guessing their median. Many of the published ones are only upper bounds, and one is disputed. On the old cases, which are no test of the changes, it grew the metal in 19 of the 24 that did (RPBE in 4, and rev-vdW-DF2 in 2 if every adsorbate crowds every other), and wrongly in 3 of the 11 that didn't. It was off by 78 K (16%; +58 K) in 18 lowest reported temperatures of growth, against 47 K for guessing, and by 267 K (50%; +255 K) in 8 of decomposition, or 126 K (24%; +37 K) with graphite, against 86 K. Temperatures outside 50 to 650 °C count as those ends, and without graphite 9 of the 15 precursors didn't decompose below 650 °C. Most of the processes that grew the metal burn the ligands of Ru, Rh or Ir, and none confirms the model's growth from a chloride, or of a silicide or an aluminide. The model also missed our pass mark on published processes for Co, Cu, Ni, Pt, W and four nitrides, with no silicide or aluminide among them. They were listed beforehand, but the model was then changed after runs on closely related cycles, and a few weren't calculated. In rev-vdW-DF2 it grew the metal in 13 of 15 that did (7 if every adsorbate crowds every other, and 4 in RPBE), though two of those were only a Cu precursor's own decomposition. The count stayed at 13 until more of nitrogen's steps were added, which made it 14, but that came after these results had been seen, so the gain is no test. It grew the metal in just 2 of 12 more that had been set aside as poorer tests. It grew a conducting nitride in 2 of 10 that did, and only from 450 °C. Of 28 that gave an oxide, another nitride or nothing, it wrongly grew the conductor in 11 (4 with that crowding), and nothing in 14. With O₂ or O₃ as the only co-reactant, all 12 processes of Co, Cu, Ni and W really gave oxides, but it gave the metal in 7. It was off by a mean 122 K (23% of the absolute temperature; +89 K with its sign) in 11 lowest reported temperatures of growth, most of all on the nitrides, against 79 K for guessing their median. In 11 temperatures of decomposition, many only bounds and none on Cu or Ni, it was off by 264 K (51%; +264 K), or 135 K (26%; +84 K) with graphite, against 66 K. Those figures count as 650 °C the 2 that didn't grow below that, and the 7 that didn't decompose (1 with graphite)."], "members": [{"member": "Rh(100)", "note": "None up to 923 K in RPBE. With shared crowding, 323 K. At 275 °C rev-vdW-DF2 favours solid C after Rh(EtCp)(chd), by 0.74 eV an atom; and RhO2 after O3, by 0.46 eV an atom. The model keeps such atoms on top, for another dose to remove, so a real film may be less pure, or that solid. The precursor's carbon has no sink in the model's main runs, so any that stays shuts the face, and limits the growth by assumption. A lack of deposition by the precursor alone, or a window's upper end, is therefore no sign that it's stable. In the other limit, if its carbon can also become graphite with no barrier, which may be too easy, the precursor alone first goes on depositing at 275 °C in rev-vdW-DF2. Only bare C atoms and chains become graphite, so any other fragments can jam the face, and delay that by over 100 K. RhO2 leaves as fast as its vapour pressure in the model allows at 350 to 450 °C in RPBE. That rate is an upper bound, and the pressure can be several powers of ten off, so any etching, onset or end of growth there is unsure. Up to 400 °C the film is etched as RhO2 in only some functionals (375 to 400 °C in RPBE), so that may be their error. At 375 °C that gas's vapour pressure is about 1e-17 Pa in rev-vdW-DF2, 1e-23 Pa in r²SCAN+rVV10, 1e-18 Pa in optB88-vdW and 1e-5 Pa in RPBE. Near or below the simulated amounts of O*, DFT's layers rebuild the face or react, so their saturation is unsure, and a real face may go on reacting.", "rev-vdW-DF2": 423.0, "r²SCAN+rVV10": 473.0, "optB88-vdW": 423.0}, {"member": "Rh(111)", "note": "None up to 923 K in RPBE. With shared crowding, 498 K. At 250 °C rev-vdW-DF2 favours solid C after Rh(EtCp)(chd), by 0.52 eV an atom; and RhO2 after O3, by 1.24 eV an atom. The model keeps such atoms on top, for another dose to remove, so a real film may be less pure, or that solid. The precursor's carbon has no sink in the model's main runs, so any that stays shuts the face, and limits the growth by assumption. A lack of deposition by the precursor alone, or a window's upper end, is therefore no sign that it's stable. In the other limit, if its carbon can also become graphite with no barrier, which may be too easy, the precursor alone first goes on depositing at 325 °C in rev-vdW-DF2. Only bare C atoms and chains become graphite, so any other fragments can jam the face, and delay that by over 100 K.", "rev-vdW-DF2": 373.0, "r²SCAN+rVV10": 398.0, "optB88-vdW": 398.0}, {"member": "Rh(211)", "note": "With shared crowding, 573 K. The cycles already deposit from 323 K in RPBE (solid C), and only the favouring of that solid keeps this from counting. How much of it would form wasn't calculated. At 275 °C rev-vdW-DF2 favours solid C after Rh(EtCp)(chd), by 0.80 eV an atom; and RhO2 after O3, by 1.03 eV an atom. The model keeps such atoms on top, for another dose to remove, so a real film may be less pure, or that solid. At 100 °C in RPBE the deposit rises in step with the precursor's dose, though the precursor alone deposits almost nothing. That run has only the shared steps, and may crowd the precursor's own O, N or Si differently, so either result may be false. In the model all sites are alike, and each fragment and top has the best place that was found, so on this face every site can act as the step's edge, and the terraces have no paths of their own. As the precursor lands, a ligand already lets go of much of its hold on the metal, so its binding includes that, and its first barriers aren't those of the whole molecule. Whether a search finds such a form is partly chance, and can make similar precursors' binding differ by over 2 eV. The precursor's carbon has no sink in the model's main runs, so any that stays shuts the face, and limits the growth by assumption. A lack of deposition by the precursor alone, or a window's upper end, is therefore no sign that it's stable. In the other limit, if its carbon can also become graphite with no barrier, which may be too easy, the precursor alone first goes on depositing at 275 °C in rev-vdW-DF2. Only bare C atoms and chains become graphite, so any other fragments can jam the face, and delay that by over 100 K. RhO2 leaves as fast as its vapour pressure in the model allows at 375 to 650 °C in RPBE. That rate is an upper bound, and the pressure can be several powers of ten off, so any etching, onset or end of growth there is unsure. Growth counts as self-limited at 150 to 175 °C in RPBE, though it's unlimited at a lower temperature. Only thresholds tell the two apart, so it may still rise in step with the dose. At 150 °C in rev-vdW-DF2; 175 °C in r²SCAN+rVV10; 175 °C in optB88-vdW the cycles don't settle, but swing, and their mean is given. Such swings need the model's uniform layer, and may not be real. Up to 400 °C the film is etched as RhO2 in only some functionals (400 °C in RPBE), so that may be their error. At 400 °C that gas's vapour pressure is about 1e-16 Pa in rev-vdW-DF2, 1e-21 Pa in r²SCAN+rVV10, 1e-17 Pa in optB88-vdW and 1e-4 Pa in RPBE. Near or below the simulated amounts of O*, DFT's layers rebuild the face or react, so their saturation is unsure, and a real face may go on reacting.", "rev-vdW-DF2": 423.0, "r²SCAN+rVV10": 448.0, "optB88-vdW": 448.0, "RPBE": 373.0}], "agreement": {"margin": 25.0, "all methods but RPBE": {"on_each_member's_sign": {"agree": 3, "disagree": 0}, "on_each_pair's_order": {"agree": 1, "disagree": 0, "too_close_to_tell": 2}}, "all methods": {"on_each_member's_sign": {"agree": 3, "disagree": 0}, "on_each_pair's_order": {"agree": 1, "disagree": 0, "too_close_to_tell": 2}}, "r²SCAN+rVV10 against rev-vdW-DF2": {"on_each_member's_sign": {"agree": 3, "disagree": 0}, "on_each_pair's_order": {"agree": 2, "disagree": 0, "too_close_to_tell": 1}, "mean_difference": 33.3, "mean_absolute_difference_as_percent_of_the_mean_size": 8.2, "mean_absolute_difference_in_changes_between_members_as_percent_of_their_mean_size": 50.0}, "optB88-vdW against rev-vdW-DF2": {"on_each_member's_sign": {"agree": 3, "disagree": 0}, "on_each_pair's_order": {"agree": 1, "disagree": 0, "too_close_to_tell": 2}, "mean_difference": 16.7, "mean_absolute_difference_as_percent_of_the_mean_size": 4.1, "mean_absolute_difference_in_changes_between_members_as_percent_of_their_mean_size": 50.0}}}, {"quantity": "the lowest temperature at which one dose of the precursor by itself leaves a C atom a nm² in broken ligands, in K", "methods_and_checks": ["Our own mean-field simulations of thermal ALD on one face of the film, every 25 °C from 50 to 650 °C, with rate constants from plane-wave DFT: rev-vdW-DF2's structures and vibrations, and each functional's single points. Doses are 10 Pa of the precursor for 2 s and 100 Pa of each co-reactant for 10 s. optB88-vdW is close kin to rev-vdW-DF2, and RPBE has no dispersion, which can give a molecule a false barrier to landing. The model has only the film's own surface and buries free carbon only where a quantity says so, so it can miss the decomposition that ends a real window. It assumes that by-products never return, so that an uphill cycle can run, that a dose of Si or B limits itself, and that just one layer of a compound film can react in a cycle, and mixes freely. It also assumes that H and a co-reactant's own species don't crowd the precursor's, though in DFT's layers they do. Many windows rest on that, so a note gives rev-vdW-DF2's value with shared crowding where it differs. Each cycle has its own list of steps, whose choice can change a carbon-bearing precursor's growth hundreds of times, and decide whether there is any. A full layer can jam, since a step's products need their whole size in it, which can give a false lack of growth. Growth can be very sensitive to those sizes: making one residue 7% smaller cut one cycle's a hundredfold, and giving fragments that differ only in H their own sizes, in place of one, moved some onsets by over 200 K, in several functionals alike. Growth counts as the film's where it's near its composition, the precursor doesn't go on depositing with its residues, and no one foreign solid stays favoured, with over one atom a nm² of its foreign elements on the face, through all the doses (in unlimited growth, the precursor's) of the last cycle, or of most of the last ones where they swing. One usually is after some dose, so a real film may be impure. Growth doesn't count as self-limited where a longer dose of the precursor, or of a co-reactant with Al or Zn, was found to raise the deposit steeply, to several layers. All four functionals put every checked deposition from a halide, a carbonyl or RuO4 too far uphill, by about half of its enthalpy's mean size, so a lack of growth, or etching, may be false even where they agree. This model missed our pass mark against published processes (70% of each outcome right, and temperatures within 50 K, better than guessing their median and 75% in order). So did an earlier version, whose cases guided its changes. It ran at its own doses, on flat faces, and is fitted to no case, but wasn't built blind to any. Growth counted, self-limited or not, at any temperature that the paper tried, unless one foreign solid stayed favoured. The figures are rev-vdW-DF2's. Its new cases are too few for a pass. Of 6 processes that grew the metal, it grew it in 3, but all of those are just old cases with one more dose. In 6 that grew an oxide or a nitride, it grew no metal, but nothing else either. For 7 precursors, its temperatures of decomposition were a mean 219 K from the published ones (42% of the absolute temperature; +162 K with its sign), or 120 K (23%; +40 K) if their carbon can become graphite, against 85 K for guessing their median. Many of the published ones are only upper bounds, and one is disputed. On the old cases, which are no test of the changes, it grew the metal in 19 of the 24 that did (RPBE in 4, and rev-vdW-DF2 in 2 if every adsorbate crowds every other), and wrongly in 3 of the 11 that didn't. It was off by 78 K (16%; +58 K) in 18 lowest reported temperatures of growth, against 47 K for guessing, and by 267 K (50%; +255 K) in 8 of decomposition, or 126 K (24%; +37 K) with graphite, against 86 K. Temperatures outside 50 to 650 °C count as those ends, and without graphite 9 of the 15 precursors didn't decompose below 650 °C. Most of the processes that grew the metal burn the ligands of Ru, Rh or Ir, and none confirms the model's growth from a chloride, or of a silicide or an aluminide. The model also missed our pass mark on published processes for Co, Cu, Ni, Pt, W and four nitrides, with no silicide or aluminide among them. They were listed beforehand, but the model was then changed after runs on closely related cycles, and a few weren't calculated. In rev-vdW-DF2 it grew the metal in 13 of 15 that did (7 if every adsorbate crowds every other, and 4 in RPBE), though two of those were only a Cu precursor's own decomposition. The count stayed at 13 until more of nitrogen's steps were added, which made it 14, but that came after these results had been seen, so the gain is no test. It grew the metal in just 2 of 12 more that had been set aside as poorer tests. It grew a conducting nitride in 2 of 10 that did, and only from 450 °C. Of 28 that gave an oxide, another nitride or nothing, it wrongly grew the conductor in 11 (4 with that crowding), and nothing in 14. With O₂ or O₃ as the only co-reactant, all 12 processes of Co, Cu, Ni and W really gave oxides, but it gave the metal in 7. It was off by a mean 122 K (23% of the absolute temperature; +89 K with its sign) in 11 lowest reported temperatures of growth, most of all on the nitrides, against 79 K for guessing their median. In 11 temperatures of decomposition, many only bounds and none on Cu or Ni, it was off by 264 K (51%; +264 K), or 135 K (26%; +84 K) with graphite, against 66 K. Those figures count as 650 °C the 2 that didn't grow below that, and the 7 that didn't decompose (1 with graphite)."], "members": [{"member": "Rh(100)", "note": "None up to 923 K in RPBE. Perhaps lower in rev-vdW-DF2, r²SCAN+rVV10 and optB88-vdW. The precursor's carbon has no sink in the model's main runs, so any that stays shuts the face, and limits the growth by assumption. A lack of deposition by the precursor alone, or a window's upper end, is therefore no sign that it's stable. In the other limit, if its carbon can also become graphite with no barrier, which may be too easy, the precursor alone first goes on depositing at 275 °C in rev-vdW-DF2. Only bare C atoms and chains become graphite, so any other fragments can jam the face, and delay that by over 100 K.", "rev-vdW-DF2": 323.0, "r²SCAN+rVV10": 323.0, "optB88-vdW": 323.0}, {"member": "Rh(111)", "note": "None up to 923 K in RPBE. Perhaps lower in rev-vdW-DF2, r²SCAN+rVV10 and optB88-vdW. The precursor's carbon has no sink in the model's main runs, so any that stays shuts the face, and limits the growth by assumption. A lack of deposition by the precursor alone, or a window's upper end, is therefore no sign that it's stable. In the other limit, if its carbon can also become graphite with no barrier, which may be too easy, the precursor alone first goes on depositing at 325 °C in rev-vdW-DF2. Only bare C atoms and chains become graphite, so any other fragments can jam the face, and delay that by over 100 K.", "rev-vdW-DF2": 323.0, "r²SCAN+rVV10": 323.0, "optB88-vdW": 323.0}, {"member": "Rh(211)", "note": "Perhaps lower in rev-vdW-DF2, r²SCAN+rVV10, optB88-vdW and RPBE. At 100 °C in RPBE the deposit rises in step with the precursor's dose, though the precursor alone deposits almost nothing. That run has only the shared steps, and may crowd the precursor's own O, N or Si differently, so either result may be false. In the model all sites are alike, and each fragment and top has the best place that was found, so on this face every site can act as the step's edge, and the terraces have no paths of their own. As the precursor lands, a ligand already lets go of much of its hold on the metal, so its binding includes that, and its first barriers aren't those of the whole molecule. Whether a search finds such a form is partly chance, and can make similar precursors' binding differ by over 2 eV. The precursor's carbon has no sink in the model's main runs, so any that stays shuts the face, and limits the growth by assumption. A lack of deposition by the precursor alone, or a window's upper end, is therefore no sign that it's stable. In the other limit, if its carbon can also become graphite with no barrier, which may be too easy, the precursor alone first goes on depositing at 275 °C in rev-vdW-DF2. Only bare C atoms and chains become graphite, so any other fragments can jam the face, and delay that by over 100 K.", "rev-vdW-DF2": 323.0, "r²SCAN+rVV10": 323.0, "optB88-vdW": 323.0, "RPBE": 323.0}], "agreement": {"margin": 25.0, "all methods but RPBE": {"on_each_member's_sign": {"agree": 3, "disagree": 0}, "on_each_pair's_order": {"agree": 0, "disagree": 0, "too_close_to_tell": 3}}, "all methods": {"on_each_member's_sign": {"agree": 3, "disagree": 0}, "on_each_pair's_order": {"agree": 0, "disagree": 0, "too_close_to_tell": 3}}, "r²SCAN+rVV10 against rev-vdW-DF2": {"on_each_member's_sign": {"agree": 3, "disagree": 0}, "on_each_pair's_order": {"agree": 0, "disagree": 0, "too_close_to_tell": 3}, "mean_difference": 0.0, "mean_absolute_difference_as_percent_of_the_mean_size": 0.0, "mean_absolute_difference_in_changes_between_members_as_percent_of_their_mean_size": null}, "optB88-vdW against rev-vdW-DF2": {"on_each_member's_sign": {"agree": 3, "disagree": 0}, "on_each_pair's_order": {"agree": 0, "disagree": 0, "too_close_to_tell": 3}, "mean_difference": 0.0, "mean_absolute_difference_as_percent_of_the_mean_size": 0.0, "mean_absolute_difference_in_changes_between_members_as_percent_of_their_mean_size": null}}}, {"quantity": "the lowest temperature at which the precursor by itself goes on depositing if its carbon can also become graphite with no barrier, in K", "methods_and_checks": ["Our own mean-field simulations of thermal ALD on one face of the film, every 25 °C from 50 to 650 °C, with rate constants from plane-wave DFT: rev-vdW-DF2's structures and vibrations, and each functional's single points. Doses are 10 Pa of the precursor for 2 s and 100 Pa of each co-reactant for 10 s. optB88-vdW is close kin to rev-vdW-DF2, and RPBE has no dispersion, which can give a molecule a false barrier to landing. The model has only the film's own surface and buries free carbon only where a quantity says so, so it can miss the decomposition that ends a real window. It assumes that by-products never return, so that an uphill cycle can run, that a dose of Si or B limits itself, and that just one layer of a compound film can react in a cycle, and mixes freely. It also assumes that H and a co-reactant's own species don't crowd the precursor's, though in DFT's layers they do. Many windows rest on that, so a note gives rev-vdW-DF2's value with shared crowding where it differs. Each cycle has its own list of steps, whose choice can change a carbon-bearing precursor's growth hundreds of times, and decide whether there is any. A full layer can jam, since a step's products need their whole size in it, which can give a false lack of growth. Growth can be very sensitive to those sizes: making one residue 7% smaller cut one cycle's a hundredfold, and giving fragments that differ only in H their own sizes, in place of one, moved some onsets by over 200 K, in several functionals alike. Growth counts as the film's where it's near its composition, the precursor doesn't go on depositing with its residues, and no one foreign solid stays favoured, with over one atom a nm² of its foreign elements on the face, through all the doses (in unlimited growth, the precursor's) of the last cycle, or of most of the last ones where they swing. One usually is after some dose, so a real film may be impure. Growth doesn't count as self-limited where a longer dose of the precursor, or of a co-reactant with Al or Zn, was found to raise the deposit steeply, to several layers. All four functionals put every checked deposition from a halide, a carbonyl or RuO4 too far uphill, by about half of its enthalpy's mean size, so a lack of growth, or etching, may be false even where they agree. This model missed our pass mark against published processes (70% of each outcome right, and temperatures within 50 K, better than guessing their median and 75% in order). So did an earlier version, whose cases guided its changes. It ran at its own doses, on flat faces, and is fitted to no case, but wasn't built blind to any. Growth counted, self-limited or not, at any temperature that the paper tried, unless one foreign solid stayed favoured. The figures are rev-vdW-DF2's. Its new cases are too few for a pass. Of 6 processes that grew the metal, it grew it in 3, but all of those are just old cases with one more dose. In 6 that grew an oxide or a nitride, it grew no metal, but nothing else either. For 7 precursors, its temperatures of decomposition were a mean 219 K from the published ones (42% of the absolute temperature; +162 K with its sign), or 120 K (23%; +40 K) if their carbon can become graphite, against 85 K for guessing their median. Many of the published ones are only upper bounds, and one is disputed. On the old cases, which are no test of the changes, it grew the metal in 19 of the 24 that did (RPBE in 4, and rev-vdW-DF2 in 2 if every adsorbate crowds every other), and wrongly in 3 of the 11 that didn't. It was off by 78 K (16%; +58 K) in 18 lowest reported temperatures of growth, against 47 K for guessing, and by 267 K (50%; +255 K) in 8 of decomposition, or 126 K (24%; +37 K) with graphite, against 86 K. Temperatures outside 50 to 650 °C count as those ends, and without graphite 9 of the 15 precursors didn't decompose below 650 °C. Most of the processes that grew the metal burn the ligands of Ru, Rh or Ir, and none confirms the model's growth from a chloride, or of a silicide or an aluminide. The model also missed our pass mark on published processes for Co, Cu, Ni, Pt, W and four nitrides, with no silicide or aluminide among them. They were listed beforehand, but the model was then changed after runs on closely related cycles, and a few weren't calculated. In rev-vdW-DF2 it grew the metal in 13 of 15 that did (7 if every adsorbate crowds every other, and 4 in RPBE), though two of those were only a Cu precursor's own decomposition. The count stayed at 13 until more of nitrogen's steps were added, which made it 14, but that came after these results had been seen, so the gain is no test. It grew the metal in just 2 of 12 more that had been set aside as poorer tests. It grew a conducting nitride in 2 of 10 that did, and only from 450 °C. Of 28 that gave an oxide, another nitride or nothing, it wrongly grew the conductor in 11 (4 with that crowding), and nothing in 14. With O₂ or O₃ as the only co-reactant, all 12 processes of Co, Cu, Ni and W really gave oxides, but it gave the metal in 7. It was off by a mean 122 K (23% of the absolute temperature; +89 K with its sign) in 11 lowest reported temperatures of growth, most of all on the nitrides, against 79 K for guessing their median. In 11 temperatures of decomposition, many only bounds and none on Cu or Ni, it was off by 264 K (51%; +264 K), or 135 K (26%; +84 K) with graphite, against 66 K. Those figures count as 650 °C the 2 that didn't grow below that, and the 7 that didn't decompose (1 with graphite)."], "members": [{"member": "Rh(100)", "note": "No temperature can be given in RPBE. With shared crowding, 573 K. The precursor's carbon has no sink in the model's main runs, so any that stays shuts the face, and limits the growth by assumption. A lack of deposition by the precursor alone, or a window's upper end, is therefore no sign that it's stable. In the other limit, if its carbon can also become graphite with no barrier, which may be too easy, the precursor alone first goes on depositing at 275 °C in rev-vdW-DF2. Only bare C atoms and chains become graphite, so any other fragments can jam the face, and delay that by over 100 K.", "rev-vdW-DF2": 548.0, "r²SCAN+rVV10": 598.0, "optB88-vdW": 548.0}, {"member": "Rh(111)", "note": "No temperature can be given in RPBE. The precursor's carbon has no sink in the model's main runs, so any that stays shuts the face, and limits the growth by assumption. A lack of deposition by the precursor alone, or a window's upper end, is therefore no sign that it's stable. In the other limit, if its carbon can also become graphite with no barrier, which may be too easy, the precursor alone first goes on depositing at 325 °C in rev-vdW-DF2. Only bare C atoms and chains become graphite, so any other fragments can jam the face, and delay that by over 100 K.", "rev-vdW-DF2": 598.0, "r²SCAN+rVV10": 623.0, "optB88-vdW": 598.0}, {"member": "Rh(211)", "note": "Perhaps lower in RPBE. At 100 °C in RPBE the deposit rises in step with the precursor's dose, though the precursor alone deposits almost nothing. That run has only the shared steps, and may crowd the precursor's own O, N or Si differently, so either result may be false. In the model all sites are alike, and each fragment and top has the best place that was found, so on this face every site can act as the step's edge, and the terraces have no paths of their own. As the precursor lands, a ligand already lets go of much of its hold on the metal, so its binding includes that, and its first barriers aren't those of the whole molecule. Whether a search finds such a form is partly chance, and can make similar precursors' binding differ by over 2 eV. The precursor's carbon has no sink in the model's main runs, so any that stays shuts the face, and limits the growth by assumption. A lack of deposition by the precursor alone, or a window's upper end, is therefore no sign that it's stable. In the other limit, if its carbon can also become graphite with no barrier, which may be too easy, the precursor alone first goes on depositing at 275 °C in rev-vdW-DF2. Only bare C atoms and chains become graphite, so any other fragments can jam the face, and delay that by over 100 K.", "rev-vdW-DF2": 548.0, "r²SCAN+rVV10": 573.0, "optB88-vdW": 548.0, "RPBE": 323.0}], "agreement": {"margin": 25.0, "all methods but RPBE": {"on_each_member's_sign": {"agree": 3, "disagree": 0}, "on_each_pair's_order": {"agree": 1, "disagree": 0, "too_close_to_tell": 2}}, "all methods": {"on_each_member's_sign": {"agree": 3, "disagree": 0}, "on_each_pair's_order": {"agree": 1, "disagree": 0, "too_close_to_tell": 2}}, "r²SCAN+rVV10 against rev-vdW-DF2": {"on_each_member's_sign": {"agree": 3, "disagree": 0}, "on_each_pair's_order": {"agree": 1, "disagree": 0, "too_close_to_tell": 2}, "mean_difference": 33.3, "mean_absolute_difference_as_percent_of_the_mean_size": 5.9, "mean_absolute_difference_in_changes_between_members_as_percent_of_their_mean_size": 50.0}, "optB88-vdW against rev-vdW-DF2": {"on_each_member's_sign": {"agree": 3, "disagree": 0}, "on_each_pair's_order": {"agree": 2, "disagree": 0, "too_close_to_tell": 1}, "mean_difference": 0.0, "mean_absolute_difference_as_percent_of_the_mean_size": 0.0, "mean_absolute_difference_in_changes_between_members_as_percent_of_their_mean_size": 0.0}}}, {"quantity": "the width of the film's window of self-limited growth up to 400 °C, in K (25 for each temperature in it)", "methods_and_checks": ["Our own mean-field simulations of thermal ALD on one face of the film, every 25 °C from 50 to 650 °C, with rate constants from plane-wave DFT: rev-vdW-DF2's structures and vibrations, and each functional's single points. Doses are 10 Pa of the precursor for 2 s and 100 Pa of each co-reactant for 10 s. optB88-vdW is close kin to rev-vdW-DF2, and RPBE has no dispersion, which can give a molecule a false barrier to landing. The model has only the film's own surface and buries free carbon only where a quantity says so, so it can miss the decomposition that ends a real window. It assumes that by-products never return, so that an uphill cycle can run, that a dose of Si or B limits itself, and that just one layer of a compound film can react in a cycle, and mixes freely. It also assumes that H and a co-reactant's own species don't crowd the precursor's, though in DFT's layers they do. Many windows rest on that, so a note gives rev-vdW-DF2's value with shared crowding where it differs. Each cycle has its own list of steps, whose choice can change a carbon-bearing precursor's growth hundreds of times, and decide whether there is any. A full layer can jam, since a step's products need their whole size in it, which can give a false lack of growth. Growth can be very sensitive to those sizes: making one residue 7% smaller cut one cycle's a hundredfold, and giving fragments that differ only in H their own sizes, in place of one, moved some onsets by over 200 K, in several functionals alike. Growth counts as the film's where it's near its composition, the precursor doesn't go on depositing with its residues, and no one foreign solid stays favoured, with over one atom a nm² of its foreign elements on the face, through all the doses (in unlimited growth, the precursor's) of the last cycle, or of most of the last ones where they swing. One usually is after some dose, so a real film may be impure. Growth doesn't count as self-limited where a longer dose of the precursor, or of a co-reactant with Al or Zn, was found to raise the deposit steeply, to several layers. All four functionals put every checked deposition from a halide, a carbonyl or RuO4 too far uphill, by about half of its enthalpy's mean size, so a lack of growth, or etching, may be false even where they agree. This model missed our pass mark against published processes (70% of each outcome right, and temperatures within 50 K, better than guessing their median and 75% in order). So did an earlier version, whose cases guided its changes. It ran at its own doses, on flat faces, and is fitted to no case, but wasn't built blind to any. Growth counted, self-limited or not, at any temperature that the paper tried, unless one foreign solid stayed favoured. The figures are rev-vdW-DF2's. Its new cases are too few for a pass. Of 6 processes that grew the metal, it grew it in 3, but all of those are just old cases with one more dose. In 6 that grew an oxide or a nitride, it grew no metal, but nothing else either. For 7 precursors, its temperatures of decomposition were a mean 219 K from the published ones (42% of the absolute temperature; +162 K with its sign), or 120 K (23%; +40 K) if their carbon can become graphite, against 85 K for guessing their median. Many of the published ones are only upper bounds, and one is disputed. On the old cases, which are no test of the changes, it grew the metal in 19 of the 24 that did (RPBE in 4, and rev-vdW-DF2 in 2 if every adsorbate crowds every other), and wrongly in 3 of the 11 that didn't. It was off by 78 K (16%; +58 K) in 18 lowest reported temperatures of growth, against 47 K for guessing, and by 267 K (50%; +255 K) in 8 of decomposition, or 126 K (24%; +37 K) with graphite, against 86 K. Temperatures outside 50 to 650 °C count as those ends, and without graphite 9 of the 15 precursors didn't decompose below 650 °C. Most of the processes that grew the metal burn the ligands of Ru, Rh or Ir, and none confirms the model's growth from a chloride, or of a silicide or an aluminide. The model also missed our pass mark on published processes for Co, Cu, Ni, Pt, W and four nitrides, with no silicide or aluminide among them. They were listed beforehand, but the model was then changed after runs on closely related cycles, and a few weren't calculated. In rev-vdW-DF2 it grew the metal in 13 of 15 that did (7 if every adsorbate crowds every other, and 4 in RPBE), though two of those were only a Cu precursor's own decomposition. The count stayed at 13 until more of nitrogen's steps were added, which made it 14, but that came after these results had been seen, so the gain is no test. It grew the metal in just 2 of 12 more that had been set aside as poorer tests. It grew a conducting nitride in 2 of 10 that did, and only from 450 °C. Of 28 that gave an oxide, another nitride or nothing, it wrongly grew the conductor in 11 (4 with that crowding), and nothing in 14. With O₂ or O₃ as the only co-reactant, all 12 processes of Co, Cu, Ni and W really gave oxides, but it gave the metal in 7. It was off by a mean 122 K (23% of the absolute temperature; +89 K with its sign) in 11 lowest reported temperatures of growth, most of all on the nitrides, against 79 K for guessing their median. In 11 temperatures of decomposition, many only bounds and none on Cu or Ni, it was off by 264 K (51%; +264 K), or 135 K (26%; +84 K) with graphite, against 66 K. Those figures count as 650 °C the 2 that didn't grow below that, and the 7 that didn't decompose (1 with graphite)."], "members": [{"member": "Rh(100)", "note": "The precursor's own deposition leaves 125 K of rev-vdW-DF2's window if its carbon can also become graphite with no barrier. At 275 °C rev-vdW-DF2 favours solid C after Rh(EtCp)(chd), by 0.74 eV an atom; and RhO2 after O3, by 0.46 eV an atom. The model keeps such atoms on top, for another dose to remove, so a real film may be less pure, or that solid. The precursor's carbon has no sink in the model's main runs, so any that stays shuts the face, and limits the growth by assumption. A lack of deposition by the precursor alone, or a window's upper end, is therefore no sign that it's stable. In the other limit, if its carbon can also become graphite with no barrier, which may be too easy, the precursor alone first goes on depositing at 275 °C in rev-vdW-DF2. Only bare C atoms and chains become graphite, so any other fragments can jam the face, and delay that by over 100 K. RhO2 leaves as fast as its vapour pressure in the model allows at 350 to 450 °C in RPBE. That rate is an upper bound, and the pressure can be several powers of ten off, so any etching, onset or end of growth there is unsure. Up to 400 °C the film is etched as RhO2 in only some functionals (375 to 400 °C in RPBE), so that may be their error. At 375 °C that gas's vapour pressure is about 1e-17 Pa in rev-vdW-DF2, 1e-23 Pa in r²SCAN+rVV10, 1e-18 Pa in optB88-vdW and 1e-5 Pa in RPBE. Near or below the simulated amounts of O*, DFT's layers rebuild the face or react, so their saturation is unsure, and a real face may go on reacting.", "rev-vdW-DF2": 275.0, "r²SCAN+rVV10": 225.0, "optB88-vdW": 275.0, "RPBE": 0.0}, {"member": "Rh(111)", "note": "With shared crowding, 150 K. The precursor's own deposition leaves 225 K of rev-vdW-DF2's window if its carbon can also become graphite with no barrier. At 250 °C rev-vdW-DF2 favours solid C after Rh(EtCp)(chd), by 0.52 eV an atom; and RhO2 after O3, by 1.24 eV an atom. The model keeps such atoms on top, for another dose to remove, so a real film may be less pure, or that solid. The precursor's carbon has no sink in the model's main runs, so any that stays shuts the face, and limits the growth by assumption. A lack of deposition by the precursor alone, or a window's upper end, is therefore no sign that it's stable. In the other limit, if its carbon can also become graphite with no barrier, which may be too easy, the precursor alone first goes on depositing at 325 °C in rev-vdW-DF2. Only bare C atoms and chains become graphite, so any other fragments can jam the face, and delay that by over 100 K.", "rev-vdW-DF2": 325.0, "r²SCAN+rVV10": 300.0, "optB88-vdW": 300.0, "RPBE": 0.0}, {"member": "Rh(211)", "note": "With shared crowding, 125 K. The precursor's own deposition leaves 125 K of rev-vdW-DF2's window if its carbon can also become graphite with no barrier. At 275 °C rev-vdW-DF2 favours solid C after Rh(EtCp)(chd), by 0.80 eV an atom; and RhO2 after O3, by 1.03 eV an atom. The model keeps such atoms on top, for another dose to remove, so a real film may be less pure, or that solid. At 100 °C in RPBE the deposit rises in step with the precursor's dose, though the precursor alone deposits almost nothing. That run has only the shared steps, and may crowd the precursor's own O, N or Si differently, so either result may be false. In the model all sites are alike, and each fragment and top has the best place that was found, so on this face every site can act as the step's edge, and the terraces have no paths of their own. As the precursor lands, a ligand already lets go of much of its hold on the metal, so its binding includes that, and its first barriers aren't those of the whole molecule. Whether a search finds such a form is partly chance, and can make similar precursors' binding differ by over 2 eV. The precursor's carbon has no sink in the model's main runs, so any that stays shuts the face, and limits the growth by assumption. A lack of deposition by the precursor alone, or a window's upper end, is therefore no sign that it's stable. In the other limit, if its carbon can also become graphite with no barrier, which may be too easy, the precursor alone first goes on depositing at 275 °C in rev-vdW-DF2. Only bare C atoms and chains become graphite, so any other fragments can jam the face, and delay that by over 100 K. RhO2 leaves as fast as its vapour pressure in the model allows at 375 to 650 °C in RPBE. That rate is an upper bound, and the pressure can be several powers of ten off, so any etching, onset or end of growth there is unsure. Growth counts as self-limited at 150 to 175 °C in RPBE, though it's unlimited at a lower temperature. Only thresholds tell the two apart, so it may still rise in step with the dose. At 150 °C in rev-vdW-DF2; 175 °C in r²SCAN+rVV10; 175 °C in optB88-vdW the cycles don't settle, but swing, and their mean is given. Such swings need the model's uniform layer, and may not be real. Up to 400 °C the film is etched as RhO2 in only some functionals (400 °C in RPBE), so that may be their error. At 400 °C that gas's vapour pressure is about 1e-16 Pa in rev-vdW-DF2, 1e-21 Pa in r²SCAN+rVV10, 1e-17 Pa in optB88-vdW and 1e-4 Pa in RPBE. Near or below the simulated amounts of O*, DFT's layers rebuild the face or react, so their saturation is unsure, and a real face may go on reacting.", "rev-vdW-DF2": 275.0, "r²SCAN+rVV10": 250.0, "optB88-vdW": 250.0, "RPBE": 50.0}], "agreement": {"margin": 25.0, "all methods but RPBE": {"on_each_member's_sign": {"agree": 3, "disagree": 0}, "on_each_pair's_order": {"agree": 1, "disagree": 0, "too_close_to_tell": 2}}, "all methods": {"on_each_member's_sign": {"agree": 1, "disagree": 0, "too_close_to_tell": 2}, "on_each_pair's_order": {"agree": 0, "disagree": 1, "too_close_to_tell": 2}}, "r²SCAN+rVV10 against rev-vdW-DF2": {"on_each_member's_sign": {"agree": 3, "disagree": 0}, "on_each_pair's_order": {"agree": 2, "disagree": 0, "too_close_to_tell": 1}, "mean_difference": -33.3, "mean_absolute_difference_as_percent_of_the_mean_size": 11.4, "mean_absolute_difference_in_changes_between_members_as_percent_of_their_mean_size": 50.0}, "optB88-vdW against rev-vdW-DF2": {"on_each_member's_sign": {"agree": 3, "disagree": 0}, "on_each_pair's_order": {"agree": 1, "disagree": 0, "too_close_to_tell": 2}, "mean_difference": -16.7, "mean_absolute_difference_as_percent_of_the_mean_size": 5.7, "mean_absolute_difference_in_changes_between_members_as_percent_of_their_mean_size": 50.0}, "RPBE against rev-vdW-DF2": {"on_each_member's_sign": {"agree": 1, "disagree": 0, "too_close_to_tell": 2}, "on_each_pair's_order": {"agree": 0, "disagree": 1, "too_close_to_tell": 2}, "mean_difference": -275.0, "mean_absolute_difference_as_percent_of_the_mean_size": 94.3, "mean_absolute_difference_in_changes_between_members_as_percent_of_their_mean_size": 200.0}}}]}